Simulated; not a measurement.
{"series": "Crystals of Cl and Hf", "what_changes": "the composition, and with it the structure", "about": "These values are gathered from the members' own records, and the series may have further members that aren't given here. A pair of members is compared in the methods that have both. The methods disagree on it if two put it in opposite orders, each by more than any stated margin, and it's otherwise too close to tell if one is within that margin. Signs are counted likewise. A percentage is null where the mean size is within the margin. Agreement between methods doesn't show that they're right.", "quantities": [{"quantity": "the static energy of formation from the elements, in eV an atom", "methods_and_checks": ["Plane-wave PAW DFT, with no Hubbard U or spin–orbit coupling. rev-vdW-DF2 made the structures, and the other functionals are single points on those. Each energy had a search for lower electronic states, and is extrapolated to no smearing. optB88-vdW is close kin to rev-vdW-DF2, so their agreement shows little, and RPBE has no dispersion, which leaves layered and molecular crystals strained or unbound. Cl is counted from the free molecule. This sort of solid hasn't been checked against measurements here."], "members": [{"member": "HfCl4 in P2/c (13)", "rev-vdW-DF2": -1.99, "r²SCAN+rVV10": -2.166, "optB88-vdW": -2.077, "RPBE": -1.768}, {"member": "HfCl3 in P6_3/mcm (193)", "rev-vdW-DF2": -1.844, "r²SCAN+rVV10": -2.016, "optB88-vdW": -1.925, "RPBE": -1.606}], "agreement": {"margin": 0.01, "all methods": {"on_each_member's_sign": {"agree": 2, "disagree": 0}, "on_each_pair's_order": {"agree": 1, "disagree": 0}}, "r²SCAN+rVV10 against rev-vdW-DF2": {"on_each_member's_sign": {"agree": 2, "disagree": 0}, "on_each_pair's_order": {"agree": 1, "disagree": 0}, "mean_difference": -0.174, "mean_absolute_difference_as_percent_of_the_mean_size": 9.1, "mean_absolute_difference_in_changes_between_members_as_percent_of_their_mean_size": 2.7}, "optB88-vdW against rev-vdW-DF2": {"on_each_member's_sign": {"agree": 2, "disagree": 0}, "on_each_pair's_order": {"agree": 1, "disagree": 0}, "mean_difference": -0.084, "mean_absolute_difference_as_percent_of_the_mean_size": 4.4, "mean_absolute_difference_in_changes_between_members_as_percent_of_their_mean_size": 4.1}, "RPBE against rev-vdW-DF2": {"on_each_member's_sign": {"agree": 2, "disagree": 0}, "on_each_pair's_order": {"agree": 1, "disagree": 0}, "mean_difference": 0.23, "mean_absolute_difference_as_percent_of_the_mean_size": 12.0, "mean_absolute_difference_in_changes_between_members_as_percent_of_their_mean_size": 11.0}}}]}